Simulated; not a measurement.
{"material": "P-3m1 Bi₄GeTe₇(0001) on F-43m InP(111)B", "family": "junctions of semiconductors and insulators", "design": {"substrate": "InP", "film": "Bi4GeTe7", "fit": 1}, "method": "Our DFT code. r²SCAN+rVV10 with PAW at 480 eV and a dipole correction, on two stoichiometric slabs that meet at one interface, in vacuum. A metal's slab is about 12 Å thick, and another's about 18 to 22 Å, or less in the densest crystals. The learned potential PET-MAD, with D3, thins the strained film, relaxes each slab's far face, and searches the placings of a few stored endings. It moves a magnetic metal, and some other magnets, only as a whole, and those thin as a usual metal does. For up to three pairs of endings, DFT then relaxes up to 6 Å on each side of the interface, with the rest of the film rigid, and the same atoms of each slab alone. The values are those of the pair with the highest work of separation less the cost of its two cuts, which is the potential's less what the bare slabs gain in DFT. Band edges are the unstrained bulk crystals' in HSE06, plus spin–orbit shifts from r²SCAN in VASP where an element is as heavy as Cu (in a magnet, only with Se, Br, Te or I). They are lined up by the atoms' potentials in each slab's middle, and followed to the interface along any field there. Where a metal's carriers enter r²SCAN's own bands, they are read just behind the relaxed atoms. The crystals were relaxed once beforehand in VASP's r²SCAN+rVV10, and PET-MAD ranked their faces.", "check_against_measurements": {"summary": "The valence offsets were compared with published measurements on 103 pairs, whatever face was measured, and the conduction offsets on 40, many of them derived from measured gaps. They were 0.91 and 0.93 eV off (root mean square). Half of the valence offsets were within 0.38 eV, but 19 missed by over 1 eV, and the worst by 3.9 eV. Sorted afterwards, those with a face that is said to be made neutral by a partly filled plane, or with a warning of a field, did no better than predicting no change, and those with a gap of over 6 eV were about 1.2 eV off. The work and the dipole are unchecked. About a fifth of the library was added after this comparison: most of its magnets, ordered alloys and semimetals, every crystal of over 24 atoms, and those with Pr, Nd or a noble gas.", "properties": {"valence offset": {"bar": "missed, with a mean error in a change of 0.92 eV, against a bar of 0.35 and 1.76 for predicting no change", "least_change_taken_as_resolved": "0.95 eV"}, "conduction offset": {"bar": "missed, with a mean error in a change of 0.70 eV, against a bar of 0.35 and 1.42 for predicting no change", "least_change_taken_as_resolved": "0.95 eV"}}}, "known_limit": "Our DFT code often warns that a k-mesh, which is shifted off Γ, lacks the crystal's symmetry. For 107 bulk crystals with that warning, the HSE06 gaps were within 0.1 eV of VASP's. Its effect on the slabs is untested.", "no_result": "The band edges of bulk Bi₄GeTe₇ couldn't be calculated, so no DFT was run on the interface. The electrons did not reach self-consistency.", "run_times": ["structure search with the learned potential PET-MAD and D3 (104 atoms): 327 s on 16 vCPUs (AMD EPYC).", "r²SCAN+rVV10 potentials and edges of a bulk crystal in our DFT code, 2 runs (2 to 12 atoms): 7 to 13 s each on 16 vCPUs (AMD EPYC, Intel Xeon).", "HSE06 band edges of a bulk crystal in our DFT code, 2 runs (2 to 12 atoms): 19 to 29 s each on 16 vCPUs (AMD EPYC, Intel Xeon)."]}